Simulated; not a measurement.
{"title": "Ordered monolayers of R–COOH (R = 1H,1H,2H,2H-perfluorodecyl) on bare Ir(111)", "method": "Plane-wave PAW DFT in VASP 6.6.1, at 0 K with no vibrations. rev-vdW-DF2 relaxed the structures, and r²SCAN+rVV10, optB88-vdW and BEEF-vdW are single points on those. The three vdW-DFs use VASP's recommended PAW datasets at 500 eV, and r²SCAN+rVV10 harder ones at 600 eV. The single points have real-space projectors, a dipole correction and on a metal a finer mesh of k-points than the relaxations. Smearing is Gaussian, of 0.15 eV on a metal and otherwise 0.03, and energies are extrapolated to none. At each density, rigid molecules with extended chains were packed from random starts, the learned potential PET-MAD-S with D3 relaxed and varied the best of those, and DFT relaxed the lowest few. The free molecule is the lowest of up to four conformers, with its chain extended.", "known_errors": "This kind of calculation missed our marks against measured monolayers, each of which was compared at its measured density, or else at the one with the lowest energy per molecule. For 33 layers the change of work function was off by 0.5 to 0.6 eV (69 to 87%, by the functional), mostly too negative, which is about as poor as guessing one value. Only 8 of those were measured from a clean face, and there rev-vdW-DF2 was off by 0.4 eV (56%). The tilts of 22 were off by 23° (109%), mostly too large. The thicknesses of 13 were off by 18%, and the densities of 18 by 19%, both mostly too small. The energies are unchecked. A second, harder search of 55 random layers found a packing over 0.1 eV lower for 3 of them, by up to 0.3 eV (16%). It moved their changes of work function, which depend strongly on the packing, by about 0.14 eV (12%) on average, and by up to 1.6 eV. Finer k-points moved 16 layers' energies by at most 0.02 eV (0.3% on average). The layer is a perfect crystal with at most three molecules in its cell, on a flat face. So small a cell can space the heads unevenly, which overstates a layer's crowding. A real layer has disordered chains, domains and pinholes, and may rebuild the face, as thiolates do on Cu, Ag and Au by binding adatoms. The search started from the stated form of the head, with acidic protons free to move, so another form may be lower. No barrier to forming the layer, or to its falling apart, was calculated. The energies leave out the entropy that a gas loses on binding, and any solvent, so they don't by themselves say which density forms. ", "face": {"name": "bare Ir(111)", "made": "The slab was cut from the bulk crystal, with 4 atomic layers. The lowest 2 are held at the bulk's places. It keeps the lattice constants of r²SCAN+rVV10, and was relaxed again in each layer's own cell."}, "molecule": {"formula": "C₁₁H₅F₁₇O₂", "smiles": "OC(=O)CCC(F)(F)C(F)(F)C(F)(F)C(F)(F)C(F)(F)C(F)(F)C(F)(F)C(F)(F)F", "R": "1H,1H,2H,2H-perfluorodecyl"}, "equation": "R–COOH → RCOO* + ½ H₂", "notation": "* marks what is on the face, and a negative energy is downhill from the clean face and the gas. A tilt is from the face's normal, and the thickness runs from the clean face's highest atom to each molecule's highest, both other than H, and is averaged over the cell's molecules. The change of work function is that of the vacuum level over the face, against that under the slab.", "layers": [{"molecules_per_nm²": 3.14, "area_per_molecule_Å²": 31.8, "molecules_in_the_cell": 2, "k_points": "5×6", "energy_of_the_equation_per_molecule_eV": {"rev-vdW-DF2": -1.38, "optB88-vdW": -1.92}, "energy_per_area_in_rev-vdW-DF2_eV_per_nm²": -4.4, "change_of_work_function_eV": {"rev-vdW-DF2": 0.03, "optB88-vdW": 0.09, "BEEF-vdW": 0.2}, "work_function_of_the_clean_slab_eV": {"rev-vdW-DF2": 5.79, "r²SCAN+rVV10": 5.64, "optB88-vdW": 5.78, "BEEF-vdW": 5.72}, "tilt_of_each_tail_degrees": [43, 39], "thickness_Å": 14.0, "gauche_bonds_within_the_cell's_tails": 0, "each_molecule's_bonds_to_the_face_Å": ["O–Ir 2.09, O–Ir 2.10", "O–Ir 2.11, O–Ir 2.13"], "packings_relaxed_with_the_potential": 80, "DFT's_other_packings_above_it_eV_per_molecule": [0.02, 0.03], "doubts": ["Some of these results are doubtful; see the notes after them."], "notes_on_the_results": {"doubts": ["r²SCAN+rVV10 gave no energy, since one of its runs didn't converge or stopped."]}}, {"molecules_per_nm²": 2.62, "area_per_molecule_Å²": 38.2, "molecules_in_the_cell": 1, "k_points": "6×8", "energy_of_the_equation_per_molecule_eV": {"rev-vdW-DF2": -1.38, "r²SCAN+rVV10": -1.68, "optB88-vdW": -1.86}, "energy_per_area_in_rev-vdW-DF2_eV_per_nm²": -3.6, "change_of_work_function_eV": {"rev-vdW-DF2": -1.03, "r²SCAN+rVV10": -1.01, "optB88-vdW": -0.98, "BEEF-vdW": -0.88}, "work_function_of_the_clean_slab_eV": {"rev-vdW-DF2": 5.79, "r²SCAN+rVV10": 5.65, "optB88-vdW": 5.78, "BEEF-vdW": 5.72}, "tilt_of_each_tail_degrees": [51], "thickness_Å": 12.5, "gauche_bonds_within_the_cell's_tails": 0, "each_molecule's_bonds_to_the_face_Å": ["O–Ir 2.10, O–Ir 2.11"], "packings_relaxed_with_the_potential": 67, "DFT's_other_packings_above_it_eV_per_molecule": [0.01, 0.05]}, {"molecules_per_nm²": 2.24, "area_per_molecule_Å²": 44.6, "molecules_in_the_cell": 1, "k_points": "7×7", "energy_of_the_equation_per_molecule_eV": {"rev-vdW-DF2": -1.27, "r²SCAN+rVV10": -1.6, "optB88-vdW": -1.73}, "energy_per_area_in_rev-vdW-DF2_eV_per_nm²": -2.9, "change_of_work_function_eV": {"rev-vdW-DF2": -1.04, "r²SCAN+rVV10": -1.04, "optB88-vdW": -1.0, "BEEF-vdW": -0.91}, "work_function_of_the_clean_slab_eV": {"rev-vdW-DF2": 5.79, "r²SCAN+rVV10": 5.64, "optB88-vdW": 5.77, "BEEF-vdW": 5.72}, "tilt_of_each_tail_degrees": [58], "thickness_Å": 11.7, "gauche_bonds_within_the_cell's_tails": 0, "each_molecule's_bonds_to_the_face_Å": ["O–Ir 2.10, O–Ir 2.11"], "packings_relaxed_with_the_potential": 64, "DFT's_other_packings_above_it_eV_per_molecule": [0.0, 0.08]}], "between_the_densities": {"molecules_per_nm²_with_the_lowest_energy_per_molecule": {"rev-vdW-DF2": 3.14, "optB88-vdW": 3.14, "BEEF-vdW": 3.14}, "one_density_is_within_0.05_eV_of_the_lowest_in_every_method": true, "energy_of_each_added_molecule_eV": {"from 2.24 to 2.62 per nm²": {"rev-vdW-DF2": -2.0, "optB88-vdW": -2.7, "BEEF-vdW": -2.3}, "from 2.62 to 3.14 per nm²": {"rev-vdW-DF2": -1.4, "optB88-vdW": -2.2, "BEEF-vdW": -1.4}}, "note": "An added molecule's energy is a small difference between two layers, which magnifies their errors several times."}, "structure_of_one_layer": {"molecules_per_nm²": 3.14, "cell_Å": [[-8.133, -4.695, 0.0], [1.355, -7.043, 0.0], [0.0, 0.0, 42.0]], "atoms_Å": ["Ir 0.00 -3.13 1.00 held", "Ir -6.78 -8.61 3.21 held", "Ir -5.42 -9.40 5.43", "Ir -5.42 -3.13 7.67", "Ir -1.36 -0.78 1.00 held", "Ir 0.00 -1.57 3.21 held", "Ir -6.78 -7.04 5.40", "Ir -5.44 -7.80 7.60", "Ir -6.78 -5.48 1.00 held", "Ir -5.42 -6.26 3.21 held", "Ir -4.07 -7.04 5.43", "Ir -2.71 -7.86 7.60", "Ir -6.78 -10.17 1.00 held", "Ir -6.78 -3.91 3.21 held", "Ir -5.41 -4.70 5.46", "Ir -4.06 -5.49 7.69", "Ir -4.07 -5.48 1.00 held", "Ir -2.71 -6.26 3.21 held", "Ir -1.36 -7.04 5.43", "Ir -1.35 -0.81 7.61", "Ir -5.42 -3.13 1.00 held", "Ir -4.07 -3.91 3.21 held", "Ir -2.71 -4.70 5.44", "Ir -1.36 -5.49 7.68", "Ir -5.42 -7.83 1.00 held", "Ir -4.07 -8.61 3.21 held", "Ir -2.73 -9.40 5.43", "Ir -2.70 -3.10 7.60", "Ir -2.71 -3.13 1.00 held", "Ir -1.36 -3.91 3.21 held", "Ir -0.00 -4.71 5.46", "Ir -6.77 -10.18 7.65", "Ir -2.71 -7.83 1.00 held", "Ir -2.71 -1.57 3.21 held", "Ir -1.36 -2.35 5.40", "Ir -0.01 -3.11 7.61", "Ir -1.36 -5.48 1.00 held", "Ir 0.00 -6.26 3.21 held", "Ir 1.36 -7.04 5.43", "Ir -6.79 -5.53 7.60", "O -4.30 -10.22 9.76", "C -5.45 -10.32 10.30", "O -6.58 -10.23 9.73", "C -5.49 -10.66 11.76", "C -6.07 -12.08 11.92", "C -6.10 -12.40 13.40", "F -6.83 -11.43 14.06", "F -4.81 -12.36 13.90", "C -6.71 -13.79 13.78", "F -7.99 -13.85 13.27", "F -5.97 -14.76 13.16", "C -6.75 -14.06 15.33", "F -5.47 -13.98 15.80", "F -7.50 -13.08 15.90", "C -7.35 -15.44 15.76", "F -8.64 -15.51 15.32", "F -6.63 -16.43 15.17", "C -7.32 -15.66 17.32", "F -6.02 -15.60 17.74", "F -8.03 -14.65 17.91", "C -7.92 -17.02 17.80", "F -9.22 -17.11 17.37", "F -7.20 -18.03 17.24", "C -7.91 -17.22 19.36", "F -6.62 -17.16 19.81", "F -8.64 -16.23 19.95", "C -8.50 -18.59 19.84", "F -9.78 -18.73 19.45", "F -8.45 -18.62 21.19", "F -7.78 -19.62 19.36", "H -6.14 -9.94 12.28", "H -4.48 -10.61 12.18", "H -5.45 -12.83 11.40", "H -7.09 -12.13 11.51", "O -1.54 -5.52 9.78", "C -2.67 -5.55 10.37", "O -3.82 -5.56 9.81", "C -2.63 -5.62 11.89", "C -3.10 -7.00 12.38", "C -2.94 -7.12 13.89", "F -3.58 -6.07 14.52", "F -1.61 -7.05 14.23", "C -3.53 -8.45 14.46", "F -4.84 -8.51 14.06", "F -2.85 -9.49 13.86", "C -3.49 -8.64 16.02", "F -2.19 -8.52 16.43", "F -4.23 -7.65 16.58", "C -4.04 -10.03 16.53", "F -5.32 -10.17 16.07", "F -3.27 -11.02 16.00", "C -4.06 -10.20 18.09", "F -2.78 -10.08 18.55", "F -4.82 -9.20 18.63", "C -4.64 -11.57 18.59", "F -5.94 -11.68 18.18", "F -3.91 -12.59 18.03", "C -4.60 -11.76 20.15", "F -3.30 -11.77 20.57", "F -5.25 -10.73 20.75", "C -5.25 -13.09 20.67", "F -6.58 -13.11 20.41", "F -5.08 -13.15 22.01", "F -4.68 -14.17 20.11", "H -3.29 -4.83 12.29", "H -1.60 -5.42 12.21", "H -2.51 -7.81 11.91", "H -4.16 -7.16 12.12"]}, "run_times": ["rev-vdW-DF2 relaxation of a molecule in VASP, with the learned potential PET-MAD-S choosing the steps, 2 runs (35 atoms): 858 to 1,319 s each on 32 vCPUs (AMD EPYC).", "single points of a molecule in VASP, in rev-vdW-DF2, optB88-vdW, BEEF-vdW (35 atoms): 770 s on 32 vCPUs (Intel Xeon).", "single points of a molecule in VASP, in r²SCAN+rVV10 (35 atoms): 726 s on 32 vCPUs (AMD EPYC).", "rev-vdW-DF2 relaxation of a molecule in VASP, with the learned potential PET-MAD-S choosing the steps (2 atoms): 160 s on 8 vCPUs (AMD EPYC).", "single points of a molecule in VASP, in rev-vdW-DF2, optB88-vdW, BEEF-vdW (2 atoms): 206 s on 8 vCPUs (AMD EPYC).", "single points of a molecule in VASP, in r²SCAN+rVV10 (2 atoms): 183 s on 8 vCPUs (AMD EPYC).", "search over packings with the learned potential PET-MAD-S and D3 (108 atoms): 876 s on 32 vCPUs (AMD EPYC).", "rev-vdW-DF2 relaxation in VASP, with the learned potential PET-MAD-S choosing the steps, 9 runs (58 to 108 atoms): 1,195 to 5,360 s each on 32 vCPUs (AMD EPYC, Intel Xeon).", "rev-vdW-DF2 relaxation in VASP, with the learned potential PET-MAD-S choosing the steps, 7 runs (24 to 40 atoms): 621 to 3,105 s each on 16 vCPUs (AMD EPYC, Intel Xeon).", "single points in VASP, in rev-vdW-DF2, optB88-vdW, BEEF-vdW, 4 runs (58 to 108 atoms): 2,853 to 7,127 s each on 32 vCPUs (AMD EPYC, Intel Xeon).", "single points in VASP, in rev-vdW-DF2, optB88-vdW, BEEF-vdW, 4 runs (24 to 40 atoms): 2,709 to 4,055 s each on 16 vCPUs (AMD EPYC).", "single points in VASP, with no result as it ran out of memory: 11,384 s on 32 vCPUs (AMD EPYC).", "single points in VASP, with no result as it passed its time limit: 39,604 s on 60 vCPUs (AMD EPYC).", "single points in VASP, in rev-vdW-DF2, with spin, 3 runs (58 to 108 atoms): 682 to 1,869 s each on 32 vCPUs (AMD EPYC, Intel Xeon).", "single points in VASP, in r²SCAN+rVV10, 5 runs (24 to 62 atoms): 4,573 to 12,027 s each on 32 vCPUs (AMD EPYC).", "search over packings with the learned potential PET-MAD-S and D3, 2 runs (58 to 62 atoms): 320 to 354 s each on 16 vCPUs (AMD EPYC)."]}